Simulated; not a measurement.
{"formula": "HfMn4Pt15", "space_group": "P4/mmm", "property": "magnetic ground state among collinear orders", "method": {"name": "r²SCAN", "program": "dft", "known_error": "On metals of V to Ni other than oxides and halides in our tests, it told rightly whether a magnet has a net moment or is an antiferromagnet in 82 of 96, made strong magnets' net moments 14% too large on average, and gave moments to 13 of 22 that have no magnetic order. Its competing phases and elements may have used any of our builds. Put on one zero, their energies agreed within 0.13 meV per atom in nine of ten, but about one magnetic run in fifty ended in another state."}, "notes": ["The moments are spins alone, and a site's is that within a sphere whose radius is about 0.4 of its atom's shortest bond.", "A label such as Mn1 counts that element's sites, in the structure's order.", "The values with spin–orbit coupling rest on a further run, with no atom moved and the spins started along c. All the others leave it out.", "The polarisation is averaged over about 0.1 eV.", "Moments that are too large can reverse the polarisation's sign, as they do in iron.", "In our tests r²SCAN made most magnetic metals' net moments too large, a few by over half. A weak moment can be several times too large, and even a large one may not be real."], "caution": "Some of these results are doubtful; see the notes after them.", "values": {"magnetic_order": "ferromagnetic", "kind_of_order_is_decided_in_this_method": true, "net_moment_μB_per_formula_unit": 18.59, "magnetisation_T": 0.71, "site_moments_μB": {"Mn1": 4.11, "Mn2": 4.06, "Pt1": 0.05, "Pt2": 0.22, "Pt3": 0.16, "Pt4": 0.22, "Pt5": 0.1, "Pt6": 0.22}, "spin_polarisation_at_fermi_level_percent": 21, "with_spin_orbit": {"sizes_of_spin_moments_μB": {"Mn": 4.08, "Pt": {"from": 0.04, "to": 0.2}}, "net_spin_moment_μB_per_formula_unit": 18.27}, "without_it_on_the_same_k_points": {"sizes_of_spin_moments_μB": {"Mn": 4.09, "Pt": {"from": 0.04, "to": 0.21}}, "net_spin_moment_μB_per_formula_unit": 18.36}, "list_of_orders": [{"order": "parallel spins", "energy_meV_per_magnetic_atom": 0}, {"order": "spins opposed in none of the Mn1–Mn2 pairs at 3.86 Å, none of the Mn2–Mn2 pairs at 3.89 Å and all of the Mn1–Mn1 pairs at 8.03 Å", "energy_meV_per_magnetic_atom": 6.2}, {"order": "spins opposed in none of the Mn1–Mn2 pairs at 3.86 Å, all of the Mn2–Mn2 pairs at 3.89 Å and all of the Mn1–Mn1 pairs at 8.03 Å", "energy_meV_per_magnetic_atom": 18.7}, {"order": "spins opposed in all of the Mn1–Mn2 pairs at 3.86 Å, none of the Mn2–Mn2 pairs at 3.89 Å and none of the Mn1–Mn1 pairs at 8.03 Å", "energy_meV_per_magnetic_atom": 22}]}, "structure": {"cell": {"a": 3.932, "c": 19.638}, "sites": [["Hf", "1a", 0, 0, 0], ["Mn", "2g", 0, 0, 0.2044], ["Mn", "2g", 0, 0, 0.401], ["Pt", "1c", 0.5, 0.5, 0], ["Pt", "2e", 0, 0.5, 0.5], ["Pt", "2h", 0.5, 0.5, 0.2025], ["Pt", "2h", 0.5, 0.5, 0.4011], ["Pt", "4i", 0, 0.5, 0.1027], ["Pt", "4i", 0, 0.5, 0.3022]], "relaxed_in": "r²SCAN", "starting_structure": "a guess, made by putting other elements into another crystal's structure, and relaxing or resizing it with learned potentials"}, "ground_state": {"method": "r²SCAN", "program": "dft", "energy_above_hull_meV_per_atom": 3}, "notes_on_the_results": {"notes": ["By their coarse meshes of k-points, the list's energies can be several meV off.", "This is the lowest state found from 25 collinear starts. The list's distances and energies, per Mn, are from rougher runs with fewer k-points, on the structure relaxed from parallel spins. With the full k-points, and relaxed only where that promised a gain, the best other state lies 6.2 meV per Mn higher. The list leaves out further states, from +22 up."]}}